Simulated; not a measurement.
{"material": "Fm-3m TaC(100) on P3₁21 BiPO₄(10-10)", "family": "metals on semiconductors and insulators", "design": {"substrate": "BiPO4", "film": "TaC", "fit": 1}, "method": "Our DFT code. r²SCAN+rVV10 with PAW at 480 eV and a dipole correction, on two stoichiometric slabs that meet at one interface, in vacuum. A metal's slab is about 12 Å thick, and another's about 18 to 22 Å, or less in the densest crystals. The learned potential PET-MAD, with D3, thins the strained film, relaxes each slab's far face, and searches the placings of a few stored endings. It moves a magnetic metal, and some other magnets, only as a whole, and those thin as a usual metal does. For up to three pairs of endings, DFT then relaxes up to 6 Å on each side of the interface, with the rest of the film rigid, and the same atoms of each slab alone. The values are those of the pair with the highest work of separation less the cost of its two cuts, which is the potential's less what the bare slabs gain in DFT. Band edges are the unstrained bulk crystals' in HSE06, plus spin–orbit shifts from r²SCAN in VASP where an element is as heavy as Cu (in a magnet, only with Se, Br, Te or I). They are lined up by the atoms' potentials in each slab's middle, and followed to the interface along any field there. Where a metal's carriers enter r²SCAN's own bands, they are read just behind the relaxed atoms. The crystals were relaxed once beforehand in VASP's r²SCAN+rVV10, and PET-MAD ranked their faces.", "check_against_measurements": {"summary": "The barriers were compared with published measurements on 249 pairs, whatever face was measured and with a pair's two barriers related by its measured gap, and were 0.45 eV off for electrons and 0.53 for holes (root mean square), with the largest misses on wide gaps. Their differences between two substrates under one metal beat predicting none, though for electrons only narrowly without the gaps of over 5 eV, but those between two metals on one substrate didn't: they were 0.44 eV off against 0.38, though 70% of those measured at 0.2 eV or more had the right sign. The works were compared with those of 62 pairs, mostly from liquid drops on ceramics or glass and then raised by 28% (the median by which the solid metals' calculated surface energies exceed their liquids' measured surface tensions), and were 0.76 J/m² too high on average, most of all on nitrides, SiC and diamond, and their differences were worse than predicting none (1.04 against 0.54 J/m²). The dipole is unchecked. Where two metals' barriers were calculated to differ by 0.65 eV or more, the measured difference was typically a third of that, so a ranking of metals is the calculation's, and may not hold in real contacts. The 25 electron barriers that were calculated at 0.6 eV or less, with 1.5 eV or more for holes, were 0.5 eV too low on average. About a fifth of the library was added after this comparison: most of its magnets, ordered alloys and semimetals, every crystal of over 24 atoms, and those with Pr, Nd or a noble gas. Eleven electron barriers with those metals, seven of them Cr's, were then 0.77 eV off, or 0.43 without Cr on BN, which was 2.2 eV too low. Three more were stopped unfinished.", "properties": {"electron barrier": {"bar": "missed, with an error in a change of substrate of 0.63 eV, against a bar of 0.40 and 1.31 for predicting no change", "least_change_taken_as_resolved": "0.65 eV"}, "hole barrier": {"bar": "missed, with an error in a change of substrate of 0.80 eV, against a bar of 0.40 and 1.71 for predicting no change", "least_change_taken_as_resolved": "0.8 eV"}}, "failed": {"a barrier's change between two metals on one substrate": "an error of 0.44 eV, against a bar of 0.40 and 0.38 for predicting no change", "work of separation": "an error in a change of 1.04 J/m², against a bar of 0.45 and 0.54 for predicting no change"}}, "known_limit": "Against measurements of liquid metals on crystals with a gap, this method's works of separation did worse than predicting no change. They are those of ideal, clean faces, and can be many times the measured ones, above all on diamond, SiC and nitrides.", "no_result": "In the learned potential PET-MAD the two crystals' atoms mix at once, so the search found no abrupt interface.", "run_times": ["r²SCAN+rVV10 potentials and edges of a bulk crystal in our DFT code (18 atoms): 7 s on 16 vCPUs (AMD EPYC).", "HSE06 band edges of a bulk crystal in our DFT code (18 atoms): 23 s on 16 vCPUs (AMD EPYC)."]}